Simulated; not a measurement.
{"formula": "Ac4SiS3", "space_group": "I4/mmm", "property": "Bader charges", "method": {"name": "r²SCAN+rVV10, with Bader's analysis of the density", "program": "our DFT code", "known_error": "In our tests on over 100 crystals, our DFT code's and VASP's mean charges of an element differed by 0.01 e in the median, and by about 0.3 e at most, in perchlorates, where our DFT code's match a calculation with all the electrons."}, "notes": ["A Bader charge is not an oxidation state: in a salt it's usually smaller, and in an alloy it also counts how the atoms share the space.", "Our own script averages the atoms' charges, and gives any maximum of the density on a bond between two like atoms of a non-metal or metalloid to those atoms.", "Electrons between the atoms, as in an electride, count as an atom's unless the density has a maximum there.", "The values leave out spin–orbit coupling."], "structure": {"cell": {"a": 6.191, "c": 12.416}, "sites": [["Ac", "4c", 0, 0.5, 0], ["Ac", "4e", 0, 0, 0.2493], ["Si", "2a", 0, 0, 0], ["S", "2b", 0, 0, 0.5], ["S", "4d", 0, 0.5, 0.25]], "relaxed_in": "r²SCAN+rVV10", "starting_structure": "a guess, made by putting other elements into another crystal's structure, and relaxing or resizing it with learned potentials"}, "values": {"mean_charges_e": {"Ac": 1.73, "Si": -2.11, "S": -1.6}, "mean_basin_volumes_Å3": {"Ac": 26.9, "Si": 37.7, "S": 30.8}}, "ground_state": {"method": "r²SCAN+rVV10", "program": "our DFT code", "energy_above_hull_meV_per_atom": 0, "magnetic_order": "none"}, "run_times": {"this_property": ["Our DFT code, r²SCAN+rVV10 single point with Bader charges (8 atoms, 392 k-points): 50 s on 4 vCPUs (Intel Xeon)."]}}